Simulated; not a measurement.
{"material": "Fm-3m AgBr(100) on I4/mcm SrS₂(112)", "family": "junctions of semiconductors and insulators", "design": {"substrate": "SrS2", "film": "AgBr", "fit": 1}, "method": "One abrupt interface between two stoichiometric slabs in vacuum, at 0 K, with the film strained to the substrate. Indices are on the axes of each space group's standard setting. Each crystal was relaxed beforehand in r²SCAN+rVV10 in VASP. The learned potential PET-MAD ranked its faces and endings, and with D3 chose the arrangement, and but for magnetic metals and some other magnets set the film's thinning and inner displacements and each slab's far face, which DFT holds as they are. r²SCAN+rVV10 in our DFT code (PAW, 480 eV, dipole correction) relaxed up to 6 Å on each side of the interface, and the same atoms of each slab alone, for up to three pairs of endings. The values are those of the pair with the highest work of separation less the cost of its two cuts, which is the potential's less what the bare slabs gain in DFT. Band edges are those of the unstrained bulk crystals in HSE06, plus any spin–orbit shift from r²SCAN in VASP, lined up by the atoms' potentials in each slab's middle, and followed to the interface along any field there.", "check_against_measurements": {"summary": "The valence offsets were compared with published measurements on 103 pairs, whatever face was measured, and the conduction offsets on 40, many of them derived from measured gaps. They were 0.91 and 0.93 eV off (root mean square). Half of the valence offsets were within 0.38 eV, but 19 missed by over 1 eV, and the worst by 3.9 eV. Sorted afterwards, those with a face that is said to be made neutral by a partly filled plane, or with a warning of a field, did no better than predicting no change, and those with a gap of over 6 eV were about 1.2 eV off. The work and the dipole are unchecked. About a fifth of the library was added after this comparison: most of its magnets, ordered alloys and semimetals, every crystal of over 24 atoms, and those with Pr, Nd or a noble gas.", "properties": {"valence offset": {"bar": "missed, with a mean error in a change of 0.92 eV, against a bar of 0.35 and 1.76 for predicting no change", "least_change_taken_as_resolved": "0.95 eV"}, "conduction offset": {"bar": "missed, with a mean error in a change of 0.70 eV, against a bar of 0.35 and 1.42 for predicting no change", "least_change_taken_as_resolved": "0.95 eV"}}}, "known_limit": "Our DFT code often warns that a k-mesh, which is shifted off Γ, lacks the crystal's symmetry. For 107 bulk crystals with that warning, the HSE06 gaps were within 0.1 eV of VASP's. Its effect on the slabs is untested.", "warnings": ["Nothing tests how far the two crystals would react in time, or whether this interface could be grown. Other faces, endings or oxygen contents can give very different values."], "caution": "Some of these results are doubtful; see the notes after them.", "substrate": {"formula": "SrS2", "space_group": "I4/mcm", "lattice_lengths_A": [6.103, 6.103, 7.635], "face": "(112)", "cells_in_the_ending": 1, "outer_planes_before_relaxing": "S, Sr₂S₂ at 0.7 Å, S at 1.4 Å, S at 2.9 Å", "on_the_relaxed_bare_face": "each element's outermost atom lies at a depth of 0.0 Å for S and 0.8 Å for Sr", "hse06_gap_eV": 2.38, "r2scan_rvv10_gap_without_spin_orbit_coupling_eV": 1.68, "spin_orbit_coupling_included": true, "bare_ionisation_energy_eV": 4.36, "bare_electron_affinity_eV": 1.98}, "film": {"formula": "AgBr", "space_group": "Fm-3m", "lattice_lengths_A": [5.74, 5.74, 5.74], "face": "(100)", "cells_in_the_ending": 1, "outer_planes_before_relaxing": "AgBr, AgBr at 2.9 Å", "on_the_relaxed_bare_face": "each element's outermost atom lies at a depth of 0.0 Å for Br and 0.4 Å for Ag", "note": "The lattice lengths are the unstrained crystal's, and the bare levels the strained film's.", "hse06_gap_eV": 1.94, "r2scan_rvv10_gap_without_spin_orbit_coupling_eV": 1.24, "spin_orbit_coupling_included": true, "bare_ionisation_energy_eV": 6.04, "bare_electron_affinity_eV": 4.09}, "fit": "6 cells of AgBr(100) on 2 of SrS₂(112), with [001] along [11-1], in 99.5 Å² and 180 atoms; the film is strained by +0.4% and +0.2% in the plane and −0.1% along its normal", "values": {"valence_offset_eV": -0.86, "conduction_offset_eV": -1.29, "work_of_separation_J_per_m2": 0.72, "shortest_distance_across_A": 2.56, "interface_dipole_eV": 0.82, "alignment": "staggered (type II), with the lower conduction edge in AgBr and the higher valence edge in SrS₂"}, "standard_errors": {}, "definitions": {"valence_offset_eV": "The film's valence edge less the substrate's.", "conduction_offset_eV": "The film's conduction edge less the substrate's.", "work_of_separation_J_per_m2": "The energy to part the interface into two relaxed slabs, with the film still strained.", "shortest_distance_across_A": "The shortest distance between an atom of the substrate and one of the film.", "interface_dipole_eV": "How far joining raises the film's levels against the substrate's, from where a common vacuum level puts them."}, "search": ["the learned potential PET-MAD, with D3's dispersion, relaxed 32 placings, and has a work of separation of 0.71 J/m² for this one", "SrS₂ ends, before relaxing and in one cell of its face, in S, Sr₂S₂ at 0.7 Å, S at 1.4 Å, S at 2.9 Å", "AgBr ends, before relaxing and in one cell of its face, in AgBr, AgBr at 2.9 Å"], "other_endings": [], "bonding": "shortest distance across 2.56 Å (Ag–S, the film's atom first); contacts within 1.17 times their covalent radii and 0.7 Å of both atoms' shortest: Ag–S 6.0 per nm² at 2.56–2.84 Å, Br–Sr 6.0 per nm² at 3.04–3.48 Å, Ag–Sr 2.0 per nm² at 3.43–3.75 Å", "structure": {"cell_A": [[5.762, 0.0, 0.0], [0.0, 17.261, 0.0], [0.0, 0.0, 56.0]], "symbols": "S Sr Sr S S S S Sr Sr S S S S Sr Sr S S S S Sr Sr S S S S Sr Sr S S S S Sr Sr S S S S Sr Sr S S S S Sr Sr S S S S Sr Sr S S S S Sr Sr S S S S Sr Sr S S S S Sr Sr S S S S Sr Sr S S S S Sr Sr S S S Ag Br Ag Br Ag Br Ag Br Ag Br Ag Br Ag Br Ag Br Ag Br Ag Br Ag Br Ag Br Ag Br Ag Br Ag Br Ag Br Ag Br Ag Br Ag Br Ag Br Ag Br Ag Br Ag Br Ag Br Ag Br Ag Br Ag Br Ag Br Ag Br Ag Br Ag Br Ag Br Ag Br Ag Br Ag Br Ag Br Ag Br Ag Br Ag Br Ag Br Ag Br Ag Br Ag Br Ag Br Ag Br Ag Br Ag Br Ag Br", "substrate_atoms": 84, "positions_from_the_learned_potential_A": [[4.64, 6.47, 7.48], [0.78, 17.23, 8.3], [0.79, 4.35, 8.3], [3.7, 1.1, 8.2], [3.71, 3.22, 8.2], [3.04, 6.48, 8.84], [1.26, 2.16, 10.37], [3.38, 4.31, 11.06], [3.39, 0.01, 11.06], [0.51, 5.42, 11.08], [0.52, 7.53, 11.08], [5.45, 2.16, 11.79], [3.81, 6.47, 13.24], [0.14, 0.0, 13.93], [0.14, 4.32, 13.93], [3.02, 1.11, 13.93], [3.02, 3.21, 13.93], [2.23, 6.47, 14.63], [0.58, 2.16, 16.1], [2.67, 4.32, 16.79], [2.67, 0.0, 16.79], [5.55, 5.42, 16.79], [5.55, 7.52, 16.79], [4.76, 2.16, 17.49], [3.11, 6.47, 18.95], [5.2, 0.0, 19.65], [5.2, 4.32, 19.65], [2.32, 1.11, 19.65], [2.32, 3.21, 19.65], [1.53, 6.47, 20.35], [5.67, 2.15, 21.79], [1.98, 4.3, 22.49], [1.99, 0.01, 22.53], [4.83, 5.39, 22.57], [4.82, 7.49, 22.52], [4.12, 2.13, 23.22], [2.34, 6.4, 24.76], [4.62, 0.06, 25.5], [4.43, 4.21, 25.47], [1.73, 1.13, 25.31], [1.56, 3.23, 25.18], [0.7, 6.49, 26.1], [4.64, 15.1, 7.48], [0.78, 8.6, 8.3], [0.79, 12.98, 8.3], [3.7, 9.73, 8.2], [3.71, 11.85, 8.2], [3.04, 15.11, 8.84], [1.26, 10.79, 10.37], [3.38, 12.94, 11.06], [3.39, 8.64, 11.06], [0.51, 14.05, 11.08], [0.52, 16.16, 11.08], [5.45, 10.79, 11.79], [3.81, 15.1, 13.24], [0.14, 8.63, 13.93], [0.14, 12.95, 13.93], [3.02, 9.74, 13.93], [3.02, 11.84, 13.93], [2.23, 15.1, 14.63], [0.58, 10.79, 16.1], [2.67, 12.95, 16.79], [2.67, 8.63, 16.79], [5.55, 14.05, 16.79], [5.55, 16.16, 16.79], [4.76, 10.79, 17.49], [3.11, 15.1, 18.95], [5.2, 8.63, 19.65], [5.2, 12.95, 19.65], [2.32, 9.74, 19.65], [2.32, 11.84, 19.65], [1.53, 15.1, 20.35], [5.65, 10.79, 21.79], [1.97, 12.96, 22.49], [1.95, 8.6, 22.5], [4.85, 14.06, 22.51], [4.85, 16.17, 22.58], [4.05, 10.77, 23.17], [2.39, 15.15, 24.78], [4.48, 8.6, 25.3], [4.5, 12.92, 25.26], [1.57, 9.7, 25.27], [1.59, 11.8, 25.26], [0.75, 15.0, 26.11], [5.22, 7.58, 48.23], [2.34, 7.58, 48.52], [2.34, 7.58, 45.67], [5.22, 7.58, 45.46], [5.21, 7.57, 42.65], [2.33, 7.57, 42.65], [2.33, 7.57, 39.78], [5.21, 7.57, 39.78], [5.21, 7.57, 36.91], [2.33, 7.57, 36.91], [2.33, 7.57, 34.05], [5.21, 7.57, 34.05], [4.93, 7.51, 31.19], [2.07, 7.53, 31.15], [1.58, 7.65, 28.18], [4.37, 7.86, 28.29], [5.22, 13.33, 48.23], [2.34, 13.34, 48.52], [2.34, 13.33, 45.67], [5.22, 13.33, 45.46], [5.21, 13.33, 42.65], [2.33, 13.33, 42.65], [2.33, 13.33, 39.78], [5.21, 13.33, 39.78], [5.21, 13.33, 36.91], [2.33, 13.33, 36.91], [2.33, 13.33, 34.05], [5.21, 13.33, 34.05], [5.1, 13.35, 31.17], [2.2, 13.47, 31.18], [1.59, 13.1, 27.67], [4.43, 13.09, 28.28], [2.34, 10.46, 48.23], [5.22, 10.46, 48.52], [5.22, 10.46, 45.67], [2.34, 10.46, 45.46], [2.33, 10.45, 42.65], [5.21, 10.45, 42.65], [5.21, 10.45, 39.78], [2.33, 10.45, 39.78], [2.33, 10.45, 36.91], [5.21, 10.45, 36.91], [5.21, 10.45, 34.05], [2.33, 10.45, 34.05], [2.05, 10.55, 31.32], [4.92, 10.44, 31.36], [4.6, 10.48, 28.61], [1.68, 10.47, 28.65], [5.22, 1.82, 48.23], [2.34, 1.83, 48.52], [2.34, 1.83, 45.67], [5.22, 1.83, 45.46], [5.21, 1.82, 42.65], [2.33, 1.82, 42.65], [2.33, 1.82, 39.78], [5.21, 1.82, 39.78], [5.21, 1.82, 36.91], [2.33, 1.82, 36.91], [2.33, 1.82, 34.05], [5.21, 1.82, 34.05], [5.22, 1.83, 30.96], [2.4, 1.81, 31.14], [2.43, 1.76, 27.96], [5.43, 2.09, 28.04], [2.34, 16.21, 48.23], [5.22, 16.21, 48.52], [5.22, 16.21, 45.67], [2.34, 16.21, 45.46], [2.33, 16.2, 42.65], [5.21, 16.2, 42.65], [5.21, 16.2, 39.78], [2.33, 16.2, 39.78], [2.33, 16.2, 36.91], [5.21, 16.2, 36.91], [5.21, 16.2, 34.05], [2.33, 16.2, 34.05], [2.61, 16.25, 31.06], [5.48, 16.25, 31.14], [0.64, 15.9, 28.55], [3.38, 16.45, 28.25], [2.34, 4.7, 48.23], [5.22, 4.7, 48.52], [5.22, 4.7, 45.67], [2.34, 4.7, 45.46], [2.33, 4.7, 42.65], [5.21, 4.7, 42.65], [5.21, 4.7, 39.78], [2.33, 4.7, 39.78], [2.33, 4.7, 36.91], [5.21, 4.7, 36.91], [5.21, 4.7, 34.05], [2.33, 4.7, 34.05], [2.58, 4.73, 31.15], [5.44, 4.68, 31.14], [0.3, 5.02, 28.37], [3.02, 4.54, 28.34]], "relaxed_positions_A": [[4.64, 6.47, 7.48], [0.78, 17.23, 8.3], [0.79, 4.35, 8.3], [3.7, 1.1, 8.2], [3.71, 3.22, 8.2], [3.04, 6.48, 8.84], [1.26, 2.16, 10.37], [3.38, 4.31, 11.06], [3.39, 0.01, 11.06], [0.51, 5.42, 11.08], [0.52, 7.53, 11.08], [5.45, 2.16, 11.79], [3.81, 6.47, 13.24], [0.14, 0.0, 13.93], [0.14, 4.32, 13.93], [3.02, 1.11, 13.93], [3.02, 3.21, 13.93], [2.23, 6.47, 14.63], [0.58, 2.16, 16.1], [2.67, 4.32, 16.79], [2.67, 0.0, 16.79], [5.55, 5.42, 16.79], [5.55, 7.52, 16.79], [4.76, 2.16, 17.49], [3.11, 6.47, 18.95], [5.2, 0.0, 19.65], [5.2, 4.32, 19.65], [2.32, 1.11, 19.65], [2.32, 3.21, 19.65], [1.53, 6.47, 20.35], [5.67, 2.15, 21.79], [1.98, 4.3, 22.49], [1.99, 0.02, 22.54], [4.84, 5.4, 22.57], [4.82, 7.51, 22.52], [4.12, 2.13, 23.21], [2.34, 6.41, 24.77], [4.62, 0.07, 25.5], [4.45, 4.22, 25.46], [1.73, 1.13, 25.31], [1.57, 3.23, 25.18], [0.71, 6.5, 26.11], [4.64, 15.1, 7.48], [0.78, 8.6, 8.3], [0.79, 12.98, 8.3], [3.7, 9.73, 8.2], [3.71, 11.85, 8.2], [3.04, 15.11, 8.84], [1.26, 10.79, 10.37], [3.38, 12.94, 11.06], [3.39, 8.64, 11.06], [0.51, 14.05, 11.08], [0.52, 16.16, 11.08], [5.45, 10.79, 11.79], [3.81, 15.1, 13.24], [0.14, 8.63, 13.93], [0.14, 12.95, 13.93], [3.02, 9.74, 13.93], [3.02, 11.84, 13.93], [2.23, 15.1, 14.63], [0.58, 10.79, 16.1], [2.67, 12.95, 16.79], [2.67, 8.63, 16.79], [5.55, 14.05, 16.79], [5.55, 16.16, 16.79], [4.76, 10.79, 17.49], [3.11, 15.1, 18.95], [5.2, 8.63, 19.65], [5.2, 12.95, 19.65], [2.32, 9.74, 19.65], [2.32, 11.84, 19.65], [1.53, 15.1, 20.35], [5.65, 10.79, 21.79], [1.97, 12.96, 22.48], [1.95, 8.61, 22.5], [4.85, 14.06, 22.5], [4.84, 16.17, 22.58], [4.06, 10.77, 23.17], [2.38, 15.15, 24.78], [4.49, 8.61, 25.31], [4.51, 12.92, 25.26], [1.58, 9.71, 25.25], [1.59, 11.82, 25.24], [0.74, 15.02, 26.1], [5.21, 7.6, 48.2], [2.33, 7.6, 48.49], [2.33, 7.6, 45.64], [5.21, 7.6, 45.43], [5.2, 7.59, 42.62], [2.32, 7.59, 42.62], [2.32, 7.59, 39.75], [5.2, 7.59, 39.75], [5.2, 7.59, 36.88], [2.32, 7.59, 36.88], [2.32, 7.59, 34.01], [5.2, 7.59, 34.01], [4.94, 7.54, 31.18], [2.07, 7.52, 31.13], [1.61, 7.62, 28.22], [4.38, 7.84, 28.3], [5.21, 13.35, 48.2], [2.33, 13.35, 48.49], [2.33, 13.35, 45.64], [5.21, 13.35, 45.43], [5.2, 13.34, 42.62], [2.32, 13.34, 42.62], [2.32, 13.34, 39.75], [5.2, 13.34, 39.75], [5.2, 13.34, 36.88], [2.32, 13.34, 36.88], [2.32, 13.34, 34.01], [5.2, 13.34, 34.01], [5.09, 13.37, 31.16], [2.18, 13.46, 31.15], [1.63, 13.09, 27.64], [4.44, 13.08, 28.29], [2.33, 10.47, 48.2], [5.21, 10.48, 48.49], [5.21, 10.48, 45.64], [2.33, 10.48, 45.43], [2.32, 10.47, 42.62], [5.2, 10.47, 42.62], [5.2, 10.47, 39.75], [2.32, 10.47, 39.75], [2.32, 10.47, 36.88], [5.2, 10.47, 36.88], [5.2, 10.47, 34.01], [2.32, 10.47, 34.01], [2.07, 10.54, 31.3], [4.93, 10.46, 31.33], [4.58, 10.46, 28.58], [1.68, 10.45, 28.65], [5.21, 1.84, 48.2], [2.33, 1.85, 48.49], [2.33, 1.84, 45.64], [5.21, 1.85, 45.43], [5.2, 1.84, 42.62], [2.32, 1.84, 42.62], [2.32, 1.84, 39.75], [5.2, 1.84, 39.75], [5.2, 1.84, 36.88], [2.32, 1.84, 36.88], [2.32, 1.84, 34.01], [5.2, 1.84, 34.01], [5.25, 1.84, 30.96], [2.4, 1.8, 31.11], [2.42, 1.75, 28.0], [5.44, 2.1, 28.04], [2.33, 16.23, 48.2], [5.21, 16.23, 48.49], [5.21, 16.23, 45.64], [2.33, 16.23, 45.43], [2.32, 16.22, 42.62], [5.2, 16.22, 42.62], [5.2, 16.22, 39.75], [2.32, 16.22, 39.75], [2.32, 16.22, 36.88], [5.2, 16.22, 36.88], [5.2, 16.22, 34.01], [2.32, 16.22, 34.01], [2.6, 16.23, 31.06], [5.47, 16.26, 31.11], [0.66, 15.87, 28.55], [3.39, 16.43, 28.24], [2.33, 4.72, 48.2], [5.21, 4.72, 48.49], [5.21, 4.72, 45.64], [2.33, 4.72, 45.43], [2.32, 4.71, 42.62], [5.2, 4.71, 42.62], [5.2, 4.71, 39.75], [2.32, 4.71, 39.75], [2.32, 4.71, 36.88], [5.2, 4.71, 36.88], [5.2, 4.71, 34.01], [2.32, 4.71, 34.01], [2.55, 4.7, 31.14], [5.41, 4.69, 31.13], [0.3, 5.01, 28.39], [3.01, 4.53, 28.33]], "largest_force_eV_per_A": 0.035}, "notes_on_the_results": {"warnings": ["The joined cell has rearranged, moving an atom of Ag in AgBr by 1.3 Å, and another search could end elsewhere."]}, "run_times": ["structure search with the learned potential PET-MAD and D3 (180 atoms): 199 s on 16 vCPUs (AMD EPYC).", "r²SCAN+rVV10 potentials and edges of a bulk crystal in our DFT code, 2 runs (2 to 6 atoms): 5 s each on 16 vCPUs (AMD EPYC).", "HSE06 band edges of a bulk crystal in our DFT code, 2 runs (2 to 6 atoms): 5 to 10 s each on 16 vCPUs (AMD EPYC).", "r²SCAN+rVV10 relaxation of a slab in our DFT code, 3 runs (84 to 180 atoms): 86 to 662 s each on 16 vCPUs (AMD EPYC, Intel Xeon).", "r²SCAN+rVV10 single point of a slab in our DFT code, 3 runs (84 to 180 atoms): 72 to 393 s each on 16 vCPUs (AMD EPYC, Intel Xeon)."]}